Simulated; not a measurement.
{"film": "amorphous InGaZnO₄ of low density (5.24 g/cm³)", "defect": "one Cl in place of an O", "series": "Cl atoms in place of O in amorphous InGaZnO₄ of low density (5.24 g/cm³), from site to site", "method": "Plane-wave PAW DFT in our DFT code, at the one k-point (¼, ¼, ¼) and at the film's own fixed lattice. r²SCAN found the structures, with the middle of a smooth cutoff at 330 eV in the searches and then at 540 eV. HSE06, DD-PBE0 and HISS are single points at those structures, at 510 eV. DD-PBE0 has 1/ε∞ = 0.307 of exact exchange, by the film's calculated ε∞, and HISS is a double range-separated hybrid. An even number of electrons was relaxed without spin, and then tested for a lower magnetic state in r²SCAN, but not in the hybrids. \"HSE06, relaxed\" is no single point, but has each structure converged again in HSE06. At each charge DFT relaxed starting structures about the site. Where a first round of those gave a form of the wanted sort, with an even number of electrons, a learned potential proposed more. The lowest form of that sort was taken, which needn't be the lowest in the cell. Where hops were searched, it then settled, step by step, into any lower minimum that it reaches with its charge kept, either over less than 0.2 eV or, if that minimum is no hop away, by a way no higher than its lowest hop. The film wasn't annealed about it. At +1 it's the ion Cl⁻ at the chosen O's site, or within 2.5 Å of it. At −1, r²SCAN searched for a form that traps two further electrons on metals, of which one lies within 4.2 Å of that site or of the ion. Where there is none, or the level (+1/−1) lies over the conduction edge, it's a shallow donor as far as this search shows, and any such trap is at most metastable. Its starts had the ion at or beside its site, so that form and level are for an ion that has had no time to diffuse away. Parting into a neutral vacancy and a distant ion is often lower, and is estimated apart, where both were calculated. That adds the vacancy's formation energy to that of the added ion that is its cell's lowest in r²SCAN, with no interaction or barrier. Charge 0 wasn't searched, since all three traps of one electron that we tested gave it to the band in a larger cell. A hop moves the defect by over 1.5 Å, or changes which anions are bonded to each other. It keeps its charge all the way, and in r²SCAN has a barrier back of at least 0.15 eV. Ways on which the charge leaves for a band weren't aimed at, and don't count. A move of under 2.5 Å counts only if the ion both loses a metal and gains one. Changing places with an O was hardly searched. A hop may only cross the void that it's in, and leaving that can take several times as much, so the lowest doesn't show how mobile it is. Its hops were aimed at places between the film's atoms. Most leave its own site vacant, though an O may move in. Those by way of a second vacancy, which may be far lower, weren't searched. A hop's barrier is r²SCAN's highest saddle over the start, with no zero-point energy or correction for images. Where it has several, those within 0.1 eV of that one were tested too, and some lower ones, as where its prefactor is large. Its rate adds the waiting time over any of them that lengthens the wait by a quarter or more in some method. An untested one may still be the slowest. A rate is along that one way, and counts no time in any minimum but the start. A hop's end may fall further. A single hop may be undone, so these aren't the activation energies of diffusion. Climbing-image nudged elastic bands (NEBs) ran towards the likeliest neighbouring minima. A saddle was sought at each hump, and any that converged was relaxed down both sides, until saddles, or NEBs with no hump, joined the two ends, or a few rounds had run. The lowest hops found are given, with each sort of end in turn. Rates are from harmonic transition-state theory with quantum modes and no thermal expansion, times Skodje and Truhlar's tunnelling factor for a parabolic barrier. A prefactor is one saddle's rate divided by exp(−barrier/kT), so it includes the zero-point energy, which the barrier leaves out. Every method's rate has r²SCAN's prefactor, in which any other mode within 15 cm⁻¹ of zero counts as 15. The modes are the whole cell's, at the lower cutoff. Structures and charges are r²SCAN's. A way that was still unjoined after a few rounds of NEBs was dropped, unless those put it under every joined hop, in which case more were run. In, Ga and Zn count as bonded to O, F or N within 2.65, 2.35 and 2.5 Å, and to Cl within 0.35 more. Two anions are bonded within 2.1 Å, or 2.3 with Cl. A metal's count of O leaves out an added O₂. Its bond to O is broken or made if it passes that length by 0.15 Å on both sides.", "film's_making": "The film is modelled by 8 cubic, periodic and stoichiometric cells of 168 atoms, with no surface and no hydrogen of their own. A learned potential cooled each from a melt, at 10 K/ps from 1,900 to 700 K, in a swollen box that it then released, which left it less dense, with wider voids. r²SCAN relaxed the cells to zero pressure, though a cube keeps a shear stress of about 1 GPa, and aged them: it put a vacancy (neutral, and +2) or a proton at each O, or a hydride beside each metal atom, relaxed, undid that and relaxed again, and kept any form that was over 0.04 eV lower with no O–O or metal–metal bond. A wider search can still find lower ones. A sputtered or ALD film isn't made so, and its structure may differ.", "known_errors": "At 14 sites of seven such defects in two compositions, r²SCAN's search was repeated with about twice the starts and paths. Two, of F and Cl in an O's place, found lower starts and hadn't ended. Of the others' 14 lowest barriers, eight stayed within 0.05 eV, and six fell, by 3 to 23%, so a lower hop is often missed. Converged again in cells four times as large, in r²SCAN at the lower cutoff, 13 barriers moved by 0.06 eV (root mean square; 4% of their mean), and one of them by about 20%. Another, which moves 26 atoms, didn't converge there. At the same structures, 94 r²SCAN barriers, none of them O₂'s, differed in VASP by 0.05 eV (root mean square; 4% of their mean), and the oxide ion's by 9%. Against the RPA at the same structures, 131 barriers of F, Cl, N₂ and the oxide ion differed by 8% in r²SCAN, 4% in HSE06, 5% in DD-PBE0 and 14% in HISS (root mean squares, over their mean of 1.3 eV). These defects' prefactors weren't tested, and nor was the harmonic approximation.", "lab_check": "We know of no measured barrier or rate that is surely this defect's, so these values are unchecked.", "cell": {"atoms": "In24 Ga24 Zn24 O96", "side_Å": 13.49, "film's_density_g/cm³": 5.24}, "site": "cell 6, site 159 (In2Ga), an O that was chosen at random, apart from its cell's others", "charges": [{"charge": "+1", "start": {"it_is": "a chloride ion", "its_anions": [{"atom": "Cl", "its_metals_(and_how_many_O_each_has)": "Ga at 2.28 Å (3 O), In at 2.84 Å (5 O)", "Bader_charge_e": -0.68}]}, "search": "18 relaxations at neighbouring places, 11 NEBs and 2 saddles, some of which may be the same", "hops": "None with a converged saddle, and its charge and spin kept all the way, was found within about 3.5 eV, which doesn't show that there is none."}], "note_on_the_runs": "A run of rough relaxations has up to four, with the time of all and the steps of the longest.", "run_times": ["rough r²SCAN relaxations of a search, in our DFT code, 5 runs (168 atoms): 652 to 1,183 s each on 4 vCPUs (AMD EPYC, Intel Xeon).", "rough r²SCAN bands, with their saddles and descents, in our DFT code, 11 runs (168 atoms): 280 to 3,964 s each on 4 vCPUs (AMD EPYC, Intel Xeon)."]}